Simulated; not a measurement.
{"series": "Wet etching by H₃O⁺ (hydrolysis), with 3 further water molecules: Si(OH)₃ bound to a bridging C", "what_changes": "the group that leaves", "about": "These values are gathered from the members' own records, and the series may have further members that aren't given here. A pair of members is compared in the methods that have both. The methods disagree on it if two put it in opposite orders, each by more than any stated margin, and it's otherwise too close to tell if one is within that margin. Signs are counted likewise. A percentage is null where the mean size is within the margin. Agreement between methods doesn't show that they're right.", "quantities": [{"quantity": "the free-energy barrier at 25 °C, in kJ/mol, as the largest rise from the separate reactants, their complex or an intermediate", "methods_and_checks": ["Each cluster is a free molecule, whose name gives the bond that breaks after a dash, or as atoms 1 and 2 of its SMILES, and one step's rate isn't a film's etch rate. The functionals' values are def2-TZVPD single points by PySCF 2.15.1, in SMD water unless another continuum is named, on B3LYP-D4's structures, which a learned potential proposed, and with B3LYP-D4's vibrations. Any CCSD(T) is Psi4 1.11's DLPNO, with MP2's correction to the basis limit and ωB97M-V's solvation. The separate reactants are the cluster alone, and the etchant with its waters, each at 1 mol/L but for water, which is pure. Every method's barrier is along the path whose top is the lowest found by ωB97M-V, though it may start from a minimum beside that path, and every method's highest free energy is on that same path, which needn't be the lowest by the other methods. These calculations missed their check against measurements. ωB97M-V's barriers are 13 kJ/mol (17%) off on average for molecules in water, and order 49 of 53 clearly different pairs rightly, but its differences are about as far off as the measured ones are large. Against films' etch rates it's 27 kJ/mol (30%) off for Si, Ge and their compounds, and 44 (54%) too low for metals' oxides. It orders only 24 of 35 clear pairs of films rightly, and wrongly makes nitride faster than silica in dilute HF, and Ge slower than Si in H₂O₂.", "H₃O⁺ has to stay beside the bond, and one of its own few waters attacks, so its barrier is probably higher than in a bath. ", "Water's own path also runs in such a bath, so a barrier above water's doesn't mean that this etchant slows the step."], "members": [{"member": "Si(OH)₃–CH₃", "note": "Dissociative.", "PBE0-D3(BJ)": 168.1, "r²SCAN-D4": 159.2, "LC-ωPBE-D3(BJ)": 179.9, "CCSD(T)": 185.5, "ωB97M-V in C-PCM": 173.4}, {"member": "Si(OH)₃–CH₂CH₂SiH₃", "note": "Dissociative.", "ωB97M-V": 188.9, "PBE0-D3(BJ)": 181.5, "r²SCAN-D4": 174.5, "LC-ωPBE-D3(BJ)": 186.2, "ωB97M-V in C-PCM": 191.9}, {"member": "Si(OH)₃–CH₂SiH₃", "note": "Dissociative.", "PBE0-D3(BJ)": 153.4, "r²SCAN-D4": 146.1, "LC-ωPBE-D3(BJ)": 165.8, "CCSD(T)": 170.7, "ωB97M-V in C-PCM": 160.1}, {"member": "Si(OH)₃–CH₂Si(OH)₃", "note": "Dissociative.", "PBE0-D3(BJ)": 152.7, "r²SCAN-D4": 143.6, "LC-ωPBE-D3(BJ)": 166.1, "ωB97M-V in C-PCM": 166.7}, {"member": "Si(OH)₃–CH(SiH₃)₂", "note": "Dissociative.", "PBE0-D3(BJ)": 167.4, "r²SCAN-D4": 161.4, "LC-ωPBE-D3(BJ)": 179.5, "ωB97M-V in C-PCM": 173.9}, {"member": "Si(OH)₃–C(SiH₃)₃", "note": "Associative. Its record lists a doubt.", "PBE0-D3(BJ)": 169.0, "r²SCAN-D4": 161.5, "LC-ωPBE-D3(BJ)": 186.9, "ωB97M-V in C-PCM": 197.2}]}, {"quantity": "the path's highest free energy above the separate reactants at 25 °C, in kJ/mol", "methods_and_checks": ["Each cluster is a free molecule, whose name gives the bond that breaks after a dash, or as atoms 1 and 2 of its SMILES, and one step's rate isn't a film's etch rate. The functionals' values are def2-TZVPD single points by PySCF 2.15.1, in SMD water unless another continuum is named, on B3LYP-D4's structures, which a learned potential proposed, and with B3LYP-D4's vibrations. Any CCSD(T) is Psi4 1.11's DLPNO, with MP2's correction to the basis limit and ωB97M-V's solvation. The separate reactants are the cluster alone, and the etchant with its waters, each at 1 mol/L but for water, which is pure. Every method's barrier is along the path whose top is the lowest found by ωB97M-V, though it may start from a minimum beside that path, and every method's highest free energy is on that same path, which needn't be the lowest by the other methods. These calculations missed their check against measurements. ωB97M-V's barriers are 13 kJ/mol (17%) off on average for molecules in water, and order 49 of 53 clearly different pairs rightly, but its differences are about as far off as the measured ones are large. Against films' etch rates it's 27 kJ/mol (30%) off for Si, Ge and their compounds, and 44 (54%) too low for metals' oxides. It orders only 24 of 35 clear pairs of films rightly, and wrongly makes nitride faster than silica in dilute HF, and Ge slower than Si in H₂O₂.", "H₃O⁺ has to stay beside the bond, and one of its own few waters attacks, so its barrier is probably higher than in a bath. ", "Water's own path also runs in such a bath, so a barrier above water's doesn't mean that this etchant slows the step."], "members": [{"member": "Si(OH)₃–CH₃", "PBE0-D3(BJ)": 168.1, "r²SCAN-D4": 159.2, "LC-ωPBE-D3(BJ)": 179.9, "CCSD(T)": 185.5, "ωB97M-V in C-PCM": 173.4}, {"member": "Si(OH)₃–CH₂CH₂SiH₃", "ωB97M-V": 188.9, "PBE0-D3(BJ)": 181.5, "r²SCAN-D4": 174.5, "LC-ωPBE-D3(BJ)": 186.2, "ωB97M-V in C-PCM": 191.9}, {"member": "Si(OH)₃–CH₂SiH₃", "PBE0-D3(BJ)": 153.4, "r²SCAN-D4": 146.1, "LC-ωPBE-D3(BJ)": 165.8, "CCSD(T)": 170.7, "ωB97M-V in C-PCM": 160.1}, {"member": "Si(OH)₃–CH₂Si(OH)₃", "PBE0-D3(BJ)": 152.7, "r²SCAN-D4": 143.6, "LC-ωPBE-D3(BJ)": 166.1, "ωB97M-V in C-PCM": 166.7}, {"member": "Si(OH)₃–CH(SiH₃)₂", "PBE0-D3(BJ)": 167.4, "r²SCAN-D4": 161.4, "LC-ωPBE-D3(BJ)": 179.5, "ωB97M-V in C-PCM": 173.9}, {"member": "Si(OH)₃–C(SiH₃)₃", "PBE0-D3(BJ)": 169.0, "r²SCAN-D4": 161.5, "LC-ωPBE-D3(BJ)": 186.9, "ωB97M-V in C-PCM": 197.2}]}]}